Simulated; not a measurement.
{"formula": "GaAlBi2", "space_group": "R3m", "property": "orbital make-up of the electronic states", "method": {"name": "r²SCAN+rVV10, with Löwdin's projections of the states", "program": "our DFT code", "known_error": "In our tests on 61 crystals, our DFT code and VASP agreed within 0.05 eV on a centre and 1 point on a share nine times in ten, but another choice of orbitals often changes a share by 10 to 60% of itself, and typically moves a centre by 0.1 eV, or by 0.3 for an early metal's d and 0.7 for a metal's p."}, "notes": ["Our DFT code projects the states on free atoms' orbitals, made orthogonal by Löwdin's method, and our own script averages over energy, so counts and shares are approximate.", "A shell's centre is the mean energy of the middle 80% of its filled states, over all its element's atoms, and its marks are the means around their 10% and 90% points. Its count includes its share of the bonds, so a formally empty shell has one too.", "Energies are from the Fermi level, and states are counted down to −17 eV. A shell may have gaps between its marks, so its centre is a mean and needn't be a level. Weight in a distant band can pull a mark far out, and the centre too.", "Densities of states are of both spins, and are converged to about 5%, except beside narrow peaks and in dips. Those at the Fermi level are averaged over about 0.1 eV, so beside a steep edge they take in its tail.", "The rest of the states lies in shells that aren't named, such as most elements' outer s, or in no orbital, as between the atoms.", "These states are calculated without spin–orbit coupling, which would split Bi 6p."], "caution": "The crystal's structure or ground state is in some doubt; see the notes after the results.", "structure": {"cell": {"a": 4.477, "c": 21.928}, "sites": [["Ga", "3a", 0, 0, 0], ["Al", "3a", 0, 0, 0.4996], ["Bi", "3a", 0, 0, 0.1247], ["Bi", "3a", 0, 0, 0.6251]], "relaxed_in": "r²SCAN+rVV10", "starting_structure": "a guess, made by putting other elements into another crystal's structure, and relaxing or resizing it with learned potentials"}, "values": {"filled_shells": {"Ga 4s": {"electrons_per_atom": 1.2, "centre_eV": -6.49, "lower_mark_eV": -11.2, "upper_mark_eV": -3.9}, "Ga 4p": {"electrons_per_atom": 1.9, "centre_eV": null, "lower_mark_eV": null, "upper_mark_eV": -1.1}, "Al 3p": {"electrons_per_atom": 1.9, "centre_eV": null, "lower_mark_eV": null, "upper_mark_eV": -1.2}, "Bi 6s": {"electrons_per_atom": 1.6, "centre_eV": -11.28, "lower_mark_eV": -12.0, "upper_mark_eV": -8.1}, "Bi 6p": {"electrons_per_atom": 3.4, "centre_eV": -2.81, "lower_mark_eV": -6.0, "upper_mark_eV": -1.0}}, "states_at_the_fermi_level_per_eV_per_atom": 0.007, "mean_states_per_eV_per_atom_in_ranges_from_the_fermi_level": {"−1.5 to 0 eV": 0.37, "−0.3 to 0 eV": 0.073, "0 to 0.3 eV": 0.003, "0 to 1.5 eV": 0.16}, "shares_at_the_fermi_level_percent": {"Bi 6p": 79, "Ga 4p": 12, "Al 3p": 6, "the rest": 2}, "states_at_the_fermi_level_per_eV_per_atom_of_its_element": {"Ga 4s": 0.0, "Ga 4p": 0.003, "Al 3p": 0.002, "Bi 6s": 0.0, "Bi 6p": 0.011}}, "ground_state": {"method": "r²SCAN+rVV10", "program": "our DFT code", "energy_above_hull_meV_per_atom": 18, "magnetic_order": "none"}, "notes_on_the_results": {"notes": ["Part of Ga 4p lies far down, among the s bands, which pull its lower mark down to −11.2 eV, and can pull its centre too, which comes out at −3.57 eV, so neither is given as a value.", "Part of Al 3p lies far down, among the s bands, which pull its lower mark down to −11.3 eV, and can pull its centre too, which comes out at −3.73 eV, so neither is given as a value.", "Within 1.5 eV of the Fermi level the density of states, per eV and atom and averaged over about 0.1 eV, is highest (0.74) at the lower end of that range. Within 1.5 eV of the Fermi level it is lowest (0.003) at +0.10 eV.", "The remaining notes are on the crystal's structure and ground state.", "The ground state's bands, in r²SCAN+rVV10, touch or overlap only slightly, and that functional can close a real gap.", "Spin–orbit coupling takes the ground state's density of states at the Fermi level from 0.01 to 0.03 per eV per atom."]}, "run_times": {"this_property": ["Our DFT code, r²SCAN+rVV10 single point with density of states (4 atoms, 9×9×9 k-mesh, 17×17×17 k-mesh for the density of states): 20 s on 16 vCPUs (AMD EPYC)."]}}